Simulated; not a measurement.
{"material": "Pm-3m Mg₃NF₃(100) on Fm-3m NiO(100)", "family": "junctions of semiconductors and insulators", "design": {"substrate": "NiO", "film": "Mg3NF3", "fit": 1}, "method": "One abrupt interface between two stoichiometric slabs in vacuum, at 0 K, with the film strained to the substrate. Indices are on the axes of each space group's standard setting. Each crystal was relaxed beforehand in r²SCAN+rVV10 in VASP. The learned potential PET-MAD ranked its faces and endings, and with D3 chose the arrangement, and but for magnetic metals and some other magnets set the film's thinning and inner displacements and each slab's far face, which DFT holds as they are. r²SCAN+rVV10 in our DFT code (PAW, 480 eV, dipole correction) relaxed up to 6 Å on each side of the interface, and the same atoms of each slab alone, for up to three pairs of endings. The values are those of the pair with the highest work of separation less the cost of its two cuts, which is the potential's less what the bare slabs gain in DFT. Band edges are those of the unstrained bulk crystals in HSE06, plus any spin–orbit shift from r²SCAN in VASP, lined up by the atoms' potentials in each slab's middle, and followed to the interface along any field there.", "check_against_measurements": {"summary": "The valence offsets were compared with published measurements on 103 pairs, whatever face was measured, and the conduction offsets on 40, many of them derived from measured gaps. They were 0.91 and 0.93 eV off (root mean square). Half of the valence offsets were within 0.38 eV, but 19 missed by over 1 eV, and the worst by 3.9 eV. Sorted afterwards, those with a face that is said to be made neutral by a partly filled plane, or with a warning of a field, did no better than predicting no change, and those with a gap of over 6 eV were about 1.2 eV off. The work and the dipole are unchecked. About a fifth of the library was added after this comparison: most of its magnets, ordered alloys and semimetals, every crystal of over 24 atoms, and those with Pr, Nd or a noble gas.", "properties": {"valence offset": {"bar": "missed, with a mean error in a change of 0.92 eV, against a bar of 0.35 and 1.76 for predicting no change", "least_change_taken_as_resolved": "0.95 eV"}, "conduction offset": {"bar": "missed, with a mean error in a change of 0.70 eV, against a bar of 0.35 and 1.42 for predicting no change", "least_change_taken_as_resolved": "0.95 eV"}}}, "known_limit": "Our DFT code often warns that a k-mesh, which is shifted off Γ, lacks the crystal's symmetry. For 107 bulk crystals with that warning, the HSE06 gaps were within 0.1 eV of VASP's. Its effect on the slabs is untested.", "warnings": ["HSE06 can miss a magnet's gap by over 1 eV. It makes those of iron(III)'s and chromium(III)'s oxides too wide, and those of manganese(II)'s compounds too narrow.", "Nothing tests how far the two crystals would react in time, or whether this interface could be grown. Other faces, endings or oxygen contents can give very different values."], "substrate": {"formula": "NiO", "space_group": "Fm-3m", "lattice_lengths_A": [4.149, 4.149, 4.149], "face": "(100)", "cells_in_the_ending": 1, "outer_planes_before_relaxing": "Ni₂O₂, Ni₂O₂ at 2.1 Å", "on_the_relaxed_bare_face": "each element's outermost atom lies at a depth of 0.0 Å for O and 0.0 Å for Ni", "space_group_note": "The group is that without the spins. The cell was relaxed in a magnetic order of lower symmetry.", "hse06_gap_eV": 4.63, "r2scan_rvv10_gap_without_spin_orbit_coupling_eV": 2.4, "spin_orbit_coupling_included": false, "bare_ionisation_energy_eV": 6.06, "bare_electron_affinity_eV": 1.43}, "film": {"formula": "Mg3NF3", "space_group": "Pm-3m", "lattice_lengths_A": [4.181, 4.181, 4.181], "face": "(100)", "cells_in_the_ending": 1, "outer_planes_before_relaxing": "Mg₂NF, MgF₂ at 2.1 Å", "on_the_relaxed_bare_face": "each element's outermost atom lies at a depth of 0.0 Å for F, 0.2 Å for Mg and 0.2 Å for N", "note": "The lattice lengths are the unstrained crystal's, and the bare levels the strained film's.", "hse06_gap_eV": 5.48, "r2scan_rvv10_gap_without_spin_orbit_coupling_eV": 4.52, "spin_orbit_coupling_included": false, "bare_ionisation_energy_eV": 6.03, "bare_electron_affinity_eV": 0.54}, "fit": "2 cells of Mg₃NF₃(100) on 2 of NiO(100), with [01-1] along [01-1], in 34.4 Å² and 142 atoms; the film is strained by −0.7% and −0.9% in the plane and +0.6% along its normal", "values": {"valence_offset_eV": 0.06, "conduction_offset_eV": 0.91, "work_of_separation_J_per_m2": 2.37, "shortest_distance_across_A": 2.12, "interface_dipole_eV": 0.02, "alignment": "between types I and II, as the two valence edges are nearly level"}, "standard_errors": {}, "definitions": {"valence_offset_eV": "The film's valence edge less the substrate's.", "conduction_offset_eV": "The film's conduction edge less the substrate's.", "work_of_separation_J_per_m2": "The energy to part the interface into two relaxed slabs, with the film still strained.", "shortest_distance_across_A": "The shortest distance between an atom of the substrate and one of the film.", "interface_dipole_eV": "How far joining raises the film's levels against the substrate's, from where a common vacuum level puts them."}, "search": ["the learned potential PET-MAD, with D3's dispersion, relaxed 32 placings of 2 pairs of endings, and has a work of separation of 2.28 J/m² for this one", "NiO ends, before relaxing and in one cell of its face, in Ni₂O₂, Ni₂O₂ at 2.1 Å", "Mg₃NF₃ ends, before relaxing and in one cell of its face, in Mg₂NF, MgF₂ at 2.1 Å", "the potential has no spin, and was given Mg in place of Ni"], "other_endings": ["in the same DFT with Mg₃NF₃ ending in MgF₂, Mg₂NF at 2.1 Å, which ranks 0.72 J/m² behind: valence offset −0.33 eV, conduction offset +0.53 eV, dipole −1.05 eV and work of separation 1.64 J/m², with a bare ionisation energy of 5.34 eV for Mg₃NF₃ and Mg–O nearest across (its joined cell's furthest atom, of O, moved 0.11 Å)"], "bonding": "shortest distance across 2.12 Å (N–Ni, the film's atom first); contacts within 1.17 times their covalent radii and 0.7 Å of both atoms' shortest: N–Ni 5.8 per nm² at 2.12 Å, Mg–O 11.6 per nm² at 2.13 Å", "magnetism": ["bulk NiO is antiferromagnetic, with 1.6 µB on Ni, which came lowest from 3 collinear starts in VASP's r²SCAN before it was relaxed, by 170 meV for each magnetic atom; longer and non-collinear orders weren't tried, and the real crystal's may differ", "in our DFT code's spheres, which differ from VASP's, its magnetic atoms nearest the interface have 1.6 µB on Ni, against 1.6 µB on Ni at the bare face; inside the slab they have 1.6 µB on Ni", "NiO's cells are counted as magnetic ones, and its slab's moments needn't cancel", "with spins started as in the bulk, the joined cell has 0.0 µB, and its parts 0.0"], "moments_of_the_structures_atoms_bohr_magnetons": [1.56, 0.06, -1.56, -0.06, 1.58, -0.03, -1.58, 0.03, 1.56, -0.0, -1.56, 0.0, 1.57, -0.0, -1.57, 0.0, 1.57, 0.0, -1.57, -0.0, 1.57, 0.0, -1.57, 0.0, 1.57, 0.0, -1.57, -0.0, 1.58, -0.02, -1.58, -0.03, 1.55, -0.05, -1.56, 0.05, 1.56, 0.06, -1.56, -0.06, 1.58, -0.03, -1.58, 0.03, 1.56, -0.0, -1.56, 0.0, 1.57, -0.0, -1.57, 0.0, 1.57, 0.0, -1.57, -0.0, 1.57, -0.0, -1.57, -0.0, 1.57, 0.0, -1.57, -0.0, 1.58, 0.03, -1.58, 0.02, 1.56, -0.05, -1.55, 0.05, -0.0, 0.0, 0.0, 0.0, -0.0, -0.0, 0.0, -0.0, 0.0, -0.0, -0.0, -0.0, -0.0, -0.0, -0.0, 0.0, 0.0, -0.0, 0.0, 0.0, 0.0, -0.0, 0.0, -0.0, 0.0, -0.0, -0.0, 0.0, -0.0, 0.0, -0.0, 0.0, -0.0, -0.06, -0.02, 0.0, 0.0, 0.0, -0.0, 0.0, -0.0, -0.0, 0.0, -0.0, 0.0, -0.0, 0.0, -0.0, 0.0, -0.0, 0.0, -0.0, 0.0, -0.0, -0.0, -0.0, 0.0, -0.0, 0.0, -0.0, 0.0, 0.0, -0.0, 0.0, -0.0, 0.0, -0.0, 0.0, 0.06, 0.02], "structure": {"cell_A": [[0.0, 5.862, 0.0], [-5.873, 0.0, 0.0], [0.0, 0.0, 51.2]], "symbols": "Ni O Ni O Ni O Ni O Ni O Ni O Ni O Ni O Ni O Ni O Ni O Ni O Ni O Ni O Ni O Ni O Ni O Ni O Ni O Ni O Ni O Ni O Ni O Ni O Ni O Ni O Ni O Ni O Ni O Ni O Ni O Ni O Ni O Ni O Ni O Ni O Mg F F Mg Mg N F Mg F F Mg Mg N F Mg F F Mg Mg N F Mg F F Mg Mg N F Mg F F Mg Mg N F Mg F F Mg Mg N F Mg F F Mg Mg N F Mg F F Mg Mg N F Mg F F Mg Mg N F Mg F F Mg Mg N F", "substrate_atoms": 72, "positions_from_the_learned_potential_A": [[-2.94, 5.84, 6.64], [-1.47, 1.44, 6.62], [-2.94, 2.91, 6.64], [-1.47, 4.37, 6.62], [-1.47, 1.44, 8.73], [-2.94, 2.91, 8.76], [-1.47, 4.37, 8.73], [-2.94, 5.84, 8.75], [-2.94, 2.91, 10.84], [-1.47, 4.37, 10.86], [-2.94, 5.84, 10.84], [-1.47, 1.44, 10.86], [-1.47, 4.37, 12.95], [-2.94, 5.84, 12.95], [-1.47, 1.44, 12.95], [-2.94, 2.91, 12.95], [-2.94, 5.84, 15.02], [-1.47, 1.45, 15.02], [-2.94, 2.91, 15.02], [-1.47, 4.38, 15.02], [-1.47, 1.45, 17.1], [-2.94, 2.92, 17.1], [-1.47, 4.38, 17.1], [-2.94, 5.85, 17.1], [-2.93, 2.92, 19.2], [-1.47, 4.38, 19.19], [-2.94, 5.85, 19.2], [-1.47, 1.45, 19.19], [-1.47, 4.38, 21.3], [-2.93, 5.85, 21.3], [-1.47, 1.45, 21.3], [-2.93, 2.92, 21.28], [-2.93, 5.85, 23.51], [-1.46, 1.45, 23.41], [-2.93, 2.92, 23.31], [-1.46, 4.38, 23.41], [-0.0, 5.84, 6.64], [-4.41, 1.44, 6.62], [-0.0, 2.91, 6.64], [-4.41, 4.37, 6.62], [-4.41, 1.44, 8.73], [-0.0, 2.91, 8.76], [-4.41, 4.37, 8.73], [-0.0, 5.84, 8.75], [-0.0, 2.91, 10.84], [-4.41, 4.37, 10.86], [-0.0, 5.84, 10.84], [-4.41, 1.44, 10.86], [-4.4, 4.37, 12.95], [-5.87, 5.84, 12.95], [-4.4, 1.44, 12.95], [-5.87, 2.91, 12.95], [-5.87, 5.84, 15.02], [-4.4, 1.45, 15.02], [-5.87, 2.91, 15.02], [-4.4, 4.38, 15.02], [-4.4, 1.45, 17.1], [-5.87, 2.92, 17.1], [-4.4, 4.38, 17.1], [-5.87, 5.85, 17.1], [-5.87, 2.92, 19.21], [-4.4, 4.38, 19.19], [-5.87, 5.85, 19.2], [-4.4, 1.45, 19.19], [-4.4, 4.38, 21.3], [-5.87, 5.85, 21.29], [-4.4, 1.45, 21.3], [-5.87, 2.92, 21.3], [-5.87, 5.85, 23.31], [-4.4, 1.45, 23.41], [-5.87, 2.92, 23.51], [-4.4, 4.38, 23.41], [-5.87, 2.92, 44.51], [-1.46, 1.45, 44.58], [-1.46, 4.38, 44.58], [-1.46, 4.38, 42.47], [-1.46, 1.45, 42.47], [-5.87, 2.92, 42.45], [-2.93, 2.92, 42.43], [-5.87, 2.92, 40.35], [-1.46, 1.45, 40.35], [-1.46, 4.38, 40.35], [-1.46, 4.38, 38.24], [-1.46, 1.45, 38.24], [-5.86, 2.92, 38.24], [-2.93, 2.92, 38.24], [-5.86, 2.92, 36.14], [-1.46, 1.45, 36.14], [-1.46, 4.38, 36.14], [-1.46, 4.38, 34.03], [-1.46, 1.45, 34.03], [-5.86, 2.92, 34.03], [-2.93, 2.92, 34.03], [-5.86, 2.92, 31.93], [-1.46, 1.45, 31.93], [-1.46, 4.38, 31.93], [-1.46, 4.38, 29.83], [-1.46, 1.45, 29.83], [-5.87, 2.92, 29.82], [-2.93, 2.92, 29.82], [-5.87, 2.92, 27.73], [-1.46, 1.45, 27.7], [-1.46, 4.38, 27.7], [-1.46, 4.38, 25.59], [-1.46, 1.45, 25.59], [-5.87, 2.92, 25.65], [-2.93, 2.92, 25.42], [-2.93, 5.85, 44.51], [-4.4, 4.38, 44.58], [-4.4, 1.45, 44.58], [-4.4, 1.45, 42.47], [-4.4, 4.38, 42.47], [-2.93, 5.85, 42.45], [-5.87, 5.85, 42.43], [-2.93, 5.85, 40.35], [-4.4, 4.38, 40.35], [-4.4, 1.45, 40.35], [-4.4, 1.45, 38.24], [-4.4, 4.38, 38.24], [-2.93, 5.85, 38.24], [-5.86, 5.85, 38.24], [-2.93, 5.85, 36.14], [-4.4, 4.38, 36.14], [-4.4, 1.45, 36.14], [-4.4, 1.45, 34.03], [-4.4, 4.38, 34.03], [-2.93, 5.85, 34.03], [-5.86, 5.85, 34.03], [-2.93, 5.85, 31.93], [-4.4, 4.38, 31.93], [-4.4, 1.45, 31.93], [-4.4, 1.45, 29.83], [-4.4, 4.38, 29.83], [-2.93, 5.85, 29.82], [-5.87, 5.85, 29.82], [-2.93, 5.85, 27.73], [-4.4, 4.38, 27.7], [-4.4, 1.45, 27.7], [-4.4, 1.45, 25.59], [-4.4, 4.38, 25.59], [-2.93, 5.85, 25.65], [-5.87, 5.85, 25.42]], "relaxed_positions_A": [[-2.94, 5.84, 6.64], [-1.47, 1.44, 6.62], [-2.94, 2.91, 6.64], [-1.47, 4.37, 6.62], [-1.47, 1.44, 8.73], [-2.94, 2.91, 8.76], [-1.47, 4.37, 8.73], [-2.94, 5.84, 8.75], [-2.94, 2.91, 10.84], [-1.47, 4.37, 10.86], [-2.94, 5.84, 10.84], [-1.47, 1.44, 10.86], [-1.47, 4.37, 12.95], [-2.94, 5.84, 12.95], [-1.47, 1.44, 12.95], [-2.94, 2.91, 12.95], [-2.94, 5.84, 15.02], [-1.47, 1.45, 15.02], [-2.94, 2.91, 15.02], [-1.47, 4.38, 15.02], [-1.47, 1.45, 17.1], [-2.94, 2.92, 17.1], [-1.47, 4.38, 17.1], [-2.94, 5.85, 17.1], [-2.93, 2.92, 19.18], [-1.47, 4.38, 19.19], [-2.94, 5.85, 19.19], [-1.47, 1.45, 19.19], [-1.47, 4.39, 21.28], [-2.93, 5.85, 21.28], [-1.46, 1.45, 21.28], [-2.93, 2.92, 21.25], [-2.93, 5.85, 23.48], [-1.46, 1.46, 23.37], [-2.93, 2.92, 23.26], [-1.46, 4.39, 23.37], [-0.0, 5.84, 6.64], [-4.41, 1.44, 6.62], [-0.0, 2.91, 6.64], [-4.41, 4.37, 6.62], [-4.41, 1.44, 8.73], [-0.0, 2.91, 8.76], [-4.41, 4.37, 8.73], [-0.0, 5.84, 8.75], [-0.0, 2.91, 10.84], [-4.41, 4.37, 10.86], [-0.0, 5.84, 10.84], [-4.41, 1.44, 10.86], [-4.4, 4.37, 12.95], [-5.87, 5.84, 12.95], [-4.4, 1.44, 12.95], [-5.87, 2.91, 12.95], [-5.87, 5.84, 15.02], [-4.4, 1.45, 15.02], [-5.87, 2.91, 15.02], [-4.4, 4.38, 15.02], [-4.4, 1.45, 17.1], [-5.87, 2.92, 17.1], [-4.4, 4.38, 17.1], [-5.87, 5.85, 17.1], [-5.87, 2.92, 19.19], [-4.4, 4.38, 19.19], [-5.87, 5.85, 19.18], [-4.4, 1.45, 19.19], [-4.4, 4.39, 21.28], [-5.87, 5.85, 21.25], [-4.4, 1.45, 21.28], [-5.87, 2.92, 21.28], [-5.87, 5.86, 23.26], [-4.4, 1.46, 23.37], [-5.87, 2.92, 23.48], [-4.4, 4.39, 23.37], [-5.87, 2.92, 44.48], [-1.47, 1.45, 44.55], [-1.47, 4.38, 44.55], [-1.47, 4.38, 42.44], [-1.47, 1.45, 42.44], [-5.87, 2.92, 42.42], [-2.93, 2.92, 42.4], [-5.87, 2.92, 40.32], [-1.46, 1.45, 40.32], [-1.47, 4.38, 40.32], [-1.46, 4.38, 38.21], [-1.46, 1.45, 38.21], [-5.87, 2.92, 38.21], [-2.93, 2.92, 38.21], [-5.87, 2.92, 36.11], [-1.46, 1.45, 36.11], [-1.46, 4.38, 36.11], [-1.46, 4.38, 34.01], [-1.46, 1.45, 34.01], [-5.87, 2.92, 34.01], [-2.93, 2.92, 34.01], [-5.87, 2.92, 31.9], [-1.46, 1.45, 31.9], [-1.46, 4.38, 31.9], [-1.46, 4.38, 29.79], [-1.46, 1.45, 29.79], [-5.87, 2.92, 29.79], [-2.93, 2.92, 29.8], [-5.87, 2.92, 27.68], [-1.46, 1.45, 27.67], [-1.46, 4.38, 27.67], [-1.46, 4.38, 25.51], [-1.46, 1.45, 25.51], [-5.87, 2.92, 25.6], [-2.93, 2.92, 25.45], [-2.93, 5.85, 44.48], [-4.4, 4.38, 44.55], [-4.4, 1.45, 44.55], [-4.4, 1.45, 42.44], [-4.4, 4.38, 42.44], [-2.93, 5.85, 42.42], [-5.87, 5.85, 42.4], [-2.93, 5.85, 40.32], [-4.4, 4.38, 40.32], [-4.4, 1.45, 40.32], [-4.4, 1.45, 38.21], [-4.4, 4.38, 38.21], [-2.93, 5.85, 38.21], [-5.87, 5.85, 38.21], [-2.93, 5.85, 36.11], [-4.4, 4.38, 36.11], [-4.4, 1.45, 36.11], [-4.4, 1.45, 34.01], [-4.4, 4.38, 34.01], [-2.93, 5.85, 34.01], [-5.87, 5.85, 34.01], [-2.93, 5.85, 31.9], [-4.4, 4.38, 31.9], [-4.4, 1.45, 31.9], [-4.4, 1.45, 29.79], [-4.4, 4.38, 29.79], [-2.93, 5.85, 29.79], [-5.87, 5.85, 29.8], [-2.93, 5.85, 27.68], [-4.4, 4.38, 27.67], [-4.4, 1.45, 27.67], [-4.4, 1.45, 25.51], [-4.4, 4.38, 25.51], [-2.93, 5.85, 25.6], [-5.87, 5.85, 25.45]], "largest_force_eV_per_A": 0.066}, "run_times": ["structure search with the learned potential PET-MAD and D3 (142 atoms): 270 s on 16 vCPUs (AMD EPYC).", "r²SCAN+rVV10 potentials and edges of a bulk crystal in our DFT code, 2 runs (4 to 7 atoms): 7 to 17 s each on 16 vCPUs (AMD EPYC, Intel Xeon).", "HSE06 band edges of a bulk crystal in our DFT code, 2 runs (4 to 7 atoms): 4 to 9 s each on 16 vCPUs (AMD EPYC, Intel Xeon).", "r²SCAN+rVV10 relaxation of a slab in our DFT code, 5 runs (70 to 142 atoms): 51 to 1,549 s each on 16 vCPUs (Intel Xeon).", "r²SCAN+rVV10 single point of a slab in our DFT code, 5 runs (70 to 142 atoms): 29 to 404 s each on 16 vCPUs (Intel Xeon)."]}